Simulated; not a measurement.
{"formula": "CsHg5Br11", "space_group": "C2/m", "property": "orbital make-up of the electronic states", "method": {"name": "r²SCAN+rVV10, with Löwdin's projections of the states", "program": "our DFT code", "known_error": "In our tests on 61 crystals, our DFT code and VASP agreed within 0.05 eV on a centre and 1 point on a share nine times in ten, but another choice of orbitals often changes a share by 10 to 60% of itself, and typically moves a centre by 0.1 eV, or by 0.3 for an early metal's d and 0.7 for a metal's p."}, "notes": ["Our DFT code projects the states on free atoms' orbitals, made orthogonal by Löwdin's method, and our own script averages over energy, so counts and shares are approximate.", "A shell's centre is the mean energy of the middle 80% of its filled states, over all its element's atoms, and its marks are the means around their 10% and 90% points. Its count includes its share of the bonds, so a formally empty shell has one too.", "Energies are from the valence-band top, and states are counted down to −17 eV. A shell may have gaps between its marks, so its centre is a mean and needn't be a level. Weight in a distant band can pull a mark far out, and the centre too.", "The shares of the highest filled and the lowest empty state are means over any states that are degenerate with them. Those within 0.3 eV can differ, since a flatter band nearby can outweigh that state.", "The empty d shell of Cs isn't projected on, so the other atoms' shares take in part of that weight.", "These states are calculated without spin–orbit coupling, which would split Br 4p, Cs 5p and Hg 5d.", "The remaining notes are on the crystal's structure and ground state.", "The gap of a halide in r²SCAN+rVV10 is typically 25 to 35% too narrow, by our tests."], "caution": "Some of these results are doubtful; see the notes after them.", "values": {"filled_shells": {"Cs 5p": {"electrons_per_atom": 6.0, "centre_eV": -6.4, "lower_mark_eV": -6.5, "upper_mark_eV": -6.1}, "Hg 5d": {"electrons_per_atom": 9.9, "centre_eV": -5.6, "lower_mark_eV": -6.3, "upper_mark_eV": -4.6}, "Br 4p": {"electrons_per_atom": 5.5, "centre_eV": -1.37, "lower_mark_eV": -3.8, "upper_mark_eV": -0.3}}, "shares_within_0.3_eV_of_the_valence_band_top_percent": {"Br 4p": 94, "Hg 5d": 5, "the rest": 2}, "shares_within_0.3_eV_of_the_conduction_band_bottom_percent": {"Br 4p": 38, "Hg 5d": 5, "the rest": 58}, "shares_of_the_highest_filled_state_percent": {"Br 4p": 92, "Hg 5d": 6, "the rest": 2}, "shares_of_the_lowest_empty_state_percent": {"Br 4p": 36, "Hg 5d": 5, "the rest": 59}}, "structure": {"cell": {"a": 12.133, "b": 14.92, "c": 6.91, "beta": 118.96}, "sites": [["Cs", "2a", 0, 0, 0], ["Hg", "2b", 0, 0.5, 0], ["Hg", "8j", 0.1857, 0.1663, 0.6821], ["Br", "2c", 0, 0, 0.5], ["Br", "4i", 0.3522, 0, 0.5992], ["Br", "8j", 0.0758, 0.2226, 0.2974], ["Br", "8j", 0.2017, 0.3761, 0.9244]], "relaxed_in": "r²SCAN+rVV10", "starting_structure": "a guess, made by putting other elements into another crystal's structure, and relaxing or resizing it with learned potentials"}, "ground_state": {"method": "r²SCAN+rVV10", "program": "our DFT code", "energy_above_hull_meV_per_atom": 0, "magnetic_order": "none"}, "notes_on_the_results": {"notes": ["The highest energy at which Cs 5p holds most of the states is −6.42 eV, with no empty range between that and the next filled states.", "The rest of the states lies in shells that aren't named, such as most elements' outer s, or in no orbital, as between the atoms. At the conduction-band bottom it is so large that the named shells are a poor description. Most metals' empty p shells aren't projected on, so their neighbours' counts and shares take in part of that weight."]}, "run_times": {"this_property": ["Our DFT code, r²SCAN+rVV10 single point with density of states (17 atoms, 36 k-points, 441-point k-mesh for the density of states): 74 s on 16 vCPUs (Intel Xeon)."]}}